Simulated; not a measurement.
{"material": "Pnma LaLuO₃(001) on P4/nmm LaOCl(001)", "family": "junctions of semiconductors and insulators", "design": {"substrate": "LaOCl", "film": "LaLuO3", "fit": 1}, "method": "One abrupt interface between two stoichiometric slabs in vacuum, at 0 K, with the film strained to the substrate. Indices are on the axes of each space group's standard setting. Each crystal was relaxed beforehand in r²SCAN+rVV10 in VASP. The learned potential PET-MAD ranked its faces and endings, and with D3 chose the arrangement, and but for magnetic metals and some other magnets set the film's thinning and inner displacements and each slab's far face, which DFT holds as they are. r²SCAN+rVV10 in our DFT code (PAW, 480 eV, dipole correction) relaxed up to 6 Å on each side of the interface, and the same atoms of each slab alone, for up to three pairs of endings. The values are those of the pair with the highest work of separation less the cost of its two cuts, which is the potential's less what the bare slabs gain in DFT. Band edges are those of the unstrained bulk crystals in HSE06, plus any spin–orbit shift from r²SCAN in VASP, lined up by the atoms' potentials in each slab's middle, and followed to the interface along any field there.", "check_against_measurements": {"summary": "The valence offsets were compared with published measurements on 103 pairs, whatever face was measured, and the conduction offsets on 40, many of them derived from measured gaps. They were 0.91 and 0.93 eV off (root mean square). Half of the valence offsets were within 0.38 eV, but 19 missed by over 1 eV, and the worst by 3.9 eV. Sorted afterwards, those with a face that is said to be made neutral by a partly filled plane, or with a warning of a field, did no better than predicting no change, and those with a gap of over 6 eV were about 1.2 eV off. The work and the dipole are unchecked. About a fifth of the library was added after this comparison: most of its magnets, ordered alloys and semimetals, every crystal of over 24 atoms, and those with Pr, Nd or a noble gas.", "properties": {"valence offset": {"bar": "missed, with a mean error in a change of 0.92 eV, against a bar of 0.35 and 1.76 for predicting no change", "least_change_taken_as_resolved": "0.95 eV"}, "conduction offset": {"bar": "missed, with a mean error in a change of 0.70 eV, against a bar of 0.35 and 1.42 for predicting no change", "least_change_taken_as_resolved": "0.95 eV"}}}, "known_limit": "Where our DFT code holds a lanthanide's 4f shell in the core, it uses pslibrary's PAW files with an added f projector. That projector was set by agreement with VASP, so a repeat in VASP isn't wholly independent.", "warnings": ["The 4f electrons of Lu are held in the core, as for a trivalent atom, by pslibrary's PAW files with an added f projector that was set by agreement with VASP.", "Nothing tests how far the two crystals would react in time, or whether this interface could be grown. Other faces, endings or oxygen contents can give very different values."], "substrate": {"formula": "LaOCl", "space_group": "P4/nmm", "lattice_lengths_A": [4.099, 4.099, 6.889], "face": "(001)", "cells_in_the_ending": 1, "outer_planes_before_relaxing": "Cl, La at 1.3 Å, O₂ at 2.5 Å", "on_the_relaxed_bare_face": "each element's outermost atom lies at a depth of 0.0 Å for Cl, 1.4 Å for La and 2.6 Å for O", "hse06_gap_eV": 5.6, "r2scan_rvv10_gap_without_spin_orbit_coupling_eV": 4.47, "spin_orbit_coupling_included": true, "bare_ionisation_energy_eV": 8.01, "bare_electron_affinity_eV": 2.41}, "film": {"formula": "LaLuO3", "space_group": "Pnma", "lattice_lengths_A": [5.956, 8.295, 5.778], "face": "(001)", "cells_in_the_ending": 1, "outer_planes_before_relaxing": "O₂, O at 0.5 Å, La₂Lu₂ at 1.1 Å, O at 1.8 Å", "on_the_relaxed_bare_face": "each element's outermost atom lies at a depth of 0.0 Å for O, 0.6 Å for La and 0.8 Å for Lu", "note": "The lattice lengths are the unstrained crystal's, and the bare levels the strained film's.", "hse06_gap_eV": 6.56, "r2scan_rvv10_gap_without_spin_orbit_coupling_eV": 5.11, "spin_orbit_coupling_included": true, "bare_ionisation_energy_eV": 6.14, "bare_electron_affinity_eV": -0.42}, "fit": "2 cells of LaLuO₃(001) on 6 of LaOCl(001), with [010] along [100], in 100.8 Å² and 248 atoms; the film is strained by +3.2% and −1.2% in the plane and −0.9% along its normal", "values": {"valence_offset_eV": 0.96, "conduction_offset_eV": 1.91, "work_of_separation_J_per_m2": 0.65, "shortest_distance_across_A": 2.44, "interface_dipole_eV": -0.92, "alignment": "staggered (type II), with the lower conduction edge in LaOCl and the higher valence edge in LaLuO₃"}, "standard_errors": {}, "definitions": {"valence_offset_eV": "The film's valence edge less the substrate's.", "conduction_offset_eV": "The film's conduction edge less the substrate's.", "work_of_separation_J_per_m2": "The energy to part the interface into two relaxed slabs, with the film still strained.", "shortest_distance_across_A": "The shortest distance between an atom of the substrate and one of the film.", "interface_dipole_eV": "How far joining raises the film's levels against the substrate's, from where a common vacuum level puts them."}, "search": ["the learned potential PET-MAD, with D3's dispersion, relaxed 32 placings, and has a work of separation of 0.77 J/m² for this one", "LaOCl ends, before relaxing and in one cell of its face, in Cl, La at 1.3 Å, O₂ at 2.5 Å", "LaLuO₃ ends, before relaxing and in one cell of its face, in O₂, O at 0.5 Å, La₂Lu₂ at 1.1 Å, O at 1.8 Å"], "other_endings": [], "bonding": "shortest distance across 2.44 Å (O–La, the film's atom first); contacts within 1.17 times their covalent radii and 0.7 Å of both atoms' shortest: O–La 2.0 per nm² at 2.44–2.45 Å, La–Cl 6.0 per nm² at 2.92–3.29 Å, Lu–Cl 4.0 per nm² at 3.31–3.33 Å, Lu–La 2.0 per nm² at 4.41 Å", "structure": {"cell_A": [[8.198, 0.0, 0.0], [0.0, 12.297, 0.0], [0.0, 0.0, 53.76]], "symbols": "Cl La O O La Cl Cl La O O La Cl Cl La O O La Cl Cl La O O La Cl Cl La O O La Cl Cl La O O La Cl Cl La O O La Cl Cl La O O La Cl Cl La O O La Cl Cl La O O La Cl Cl La O O La Cl Cl La O O La Cl Cl La O O La Cl Cl La O O La Cl Cl La O O La Cl Cl La O O La Cl Cl La O O La Cl Cl La O O La Cl O O O La Lu Lu La O O O O O O La Lu Lu La O O O O O O La Lu Lu La O O O O O O La Lu Lu La O O O O O O La Lu Lu La O O O O O O La Lu Lu La O O O O O O La Lu Lu La O O O O O O La Lu Lu La O O O O O O La Lu Lu La O O O O O O La Lu Lu La O O O O O O La Lu Lu La O O O O O O La Lu Lu La O O O O O O La Lu Lu La O O O O O O La Lu Lu La O O O", "substrate_atoms": 108, "positions_from_the_learned_potential_A": [[2.05, 0.0, 7.05], [0.0, 2.05, 8.46], [0.01, 0.0, 9.67], [2.05, 2.05, 9.67], [2.05, 0.0, 10.88], [0.0, 2.05, 12.23], [2.05, 0.0, 14.04], [0.0, 2.05, 15.37], [0.0, 0.0, 16.58], [2.05, 2.05, 16.58], [2.05, 0.0, 17.79], [0.0, 2.05, 19.12], [2.05, 0.0, 20.93], [0.0, 1.97, 22.37], [0.0, 0.02, 23.75], [2.05, 2.02, 23.63], [2.08, 12.27, 24.96], [8.18, 2.8, 26.42], [2.05, 4.1, 7.05], [0.0, 6.15, 8.46], [0.01, 4.1, 9.67], [2.05, 6.15, 9.67], [2.05, 4.1, 10.88], [0.0, 6.15, 12.23], [2.05, 4.1, 14.04], [0.0, 6.15, 15.37], [0.0, 4.1, 16.58], [2.05, 6.15, 16.58], [2.05, 4.1, 17.79], [0.0, 6.15, 19.12], [2.05, 4.1, 20.93], [0.0, 6.14, 22.1], [0.0, 4.08, 23.39], [2.05, 6.14, 23.3], [2.05, 4.18, 24.56], [8.19, 6.21, 25.78], [2.05, 8.2, 7.05], [0.0, 10.25, 8.46], [0.01, 8.2, 9.67], [2.05, 10.25, 9.67], [2.05, 8.2, 10.88], [0.0, 10.25, 12.23], [2.05, 8.2, 14.04], [0.0, 10.25, 15.37], [0.0, 8.2, 16.58], [2.05, 10.25, 16.58], [2.05, 8.2, 17.79], [0.0, 10.25, 19.12], [2.05, 8.2, 20.93], [0.0, 10.34, 22.33], [0.0, 8.22, 23.35], [2.07, 10.28, 23.54], [2.05, 8.14, 24.51], [0.0, 9.96, 26.07], [6.15, 0.0, 7.05], [4.1, 2.05, 8.46], [4.1, 0.0, 9.67], [6.15, 2.05, 9.67], [6.15, 0.0, 10.88], [4.1, 2.05, 12.23], [6.15, 0.0, 14.04], [4.1, 2.05, 15.37], [4.1, 0.0, 16.58], [6.15, 2.05, 16.58], [6.15, 0.0, 17.79], [4.1, 2.05, 19.12], [6.15, 0.0, 20.93], [4.1, 1.98, 22.36], [4.1, 0.0, 23.74], [6.15, 2.02, 23.62], [6.12, 12.27, 24.96], [4.09, 2.57, 26.3], [6.15, 4.1, 7.05], [4.1, 6.15, 8.46], [4.1, 4.1, 9.67], [6.15, 6.15, 9.67], [6.15, 4.1, 10.88], [4.1, 6.15, 12.23], [6.15, 4.1, 14.04], [4.1, 6.15, 15.37], [4.1, 4.1, 16.58], [6.15, 6.15, 16.58], [6.15, 4.1, 17.79], [4.1, 6.15, 19.12], [6.15, 4.1, 20.93], [4.1, 6.13, 22.1], [4.1, 4.07, 23.37], [6.16, 6.14, 23.3], [6.15, 4.18, 24.56], [4.11, 6.16, 25.75], [6.15, 8.2, 7.05], [4.1, 10.25, 8.46], [4.1, 8.2, 9.67], [6.15, 10.25, 9.67], [6.15, 8.2, 10.88], [4.1, 10.25, 12.23], [6.15, 8.2, 14.04], [4.1, 10.25, 15.37], [4.1, 8.2, 16.58], [6.15, 10.25, 16.58], [6.15, 8.2, 17.79], [4.1, 10.25, 19.12], [6.15, 8.2, 20.93], [4.1, 10.32, 22.3], [4.1, 8.21, 23.33], [6.14, 10.28, 23.54], [6.15, 8.14, 24.5], [4.1, 9.74, 26.12], [1.86, 4.09, 46.71], [6.34, 4.09, 46.71], [4.1, 2.32, 46.34], [8.19, 5.22, 46.0], [6.13, 2.12, 45.87], [2.06, 2.12, 45.86], [4.09, 4.77, 46.14], [8.19, 7.65, 45.62], [2.58, 6.24, 44.85], [5.62, 6.24, 44.85], [2.35, 2.96, 43.98], [5.83, 2.96, 43.99], [8.2, 4.64, 43.77], [4.09, 7.65, 43.2], [6.13, 4.97, 43.1], [2.06, 4.98, 43.09], [8.19, 2.24, 42.96], [4.1, 5.26, 42.38], [1.51, 6.8, 41.95], [6.69, 6.78, 41.94], [1.55, 3.76, 41.3], [6.66, 3.73, 41.33], [4.1, 2.2, 40.89], [8.19, 5.3, 40.3], [6.15, 1.89, 40.21], [2.05, 1.88, 40.21], [4.1, 4.62, 40.12], [0.0, 7.71, 39.52], [2.55, 6.15, 39.12], [5.63, 6.19, 39.09], [2.55, 3.08, 38.44], [5.63, 3.12, 38.46], [8.2, 4.64, 38.03], [4.1, 7.69, 37.44], [6.15, 4.96, 37.35], [2.05, 4.96, 37.35], [8.19, 2.23, 37.26], [4.1, 5.27, 36.66], [1.55, 6.84, 36.26], [6.66, 6.8, 36.23], [1.55, 3.76, 35.58], [6.66, 3.73, 35.6], [4.1, 2.2, 35.17], [8.19, 5.3, 34.57], [6.15, 1.89, 34.48], [2.05, 1.88, 34.49], [4.1, 4.62, 34.4], [0.0, 7.71, 33.8], [2.55, 6.15, 33.4], [5.63, 6.19, 33.37], [2.58, 3.17, 32.76], [5.62, 3.19, 32.77], [8.2, 4.69, 32.25], [4.1, 7.7, 31.77], [6.15, 4.96, 31.59], [2.05, 4.95, 31.6], [8.19, 2.22, 31.39], [4.1, 5.28, 30.9], [1.82, 7.08, 30.83], [6.39, 7.09, 30.83], [1.54, 3.7, 29.8], [6.67, 3.7, 29.81], [4.1, 2.21, 29.34], [8.2, 5.24, 28.59], [6.14, 1.77, 28.76], [2.06, 1.76, 28.77], [4.09, 4.75, 28.66], [8.2, 7.69, 28.74], [2.25, 5.97, 28.11], [5.95, 5.97, 28.12], [1.86, 10.24, 46.71], [6.34, 10.24, 46.71], [4.1, 8.47, 46.34], [8.19, 11.37, 46.0], [6.13, 8.27, 45.87], [2.06, 8.27, 45.86], [4.09, 10.92, 46.14], [8.19, 1.5, 45.62], [2.58, 0.09, 44.85], [5.62, 0.09, 44.85], [2.35, 9.11, 43.98], [5.83, 9.11, 43.99], [8.2, 10.79, 43.77], [4.09, 1.5, 43.2], [6.13, 11.12, 43.1], [2.06, 11.12, 43.09], [8.19, 8.38, 42.96], [4.1, 11.41, 42.38], [1.51, 0.65, 41.95], [6.69, 0.63, 41.94], [1.55, 9.91, 41.3], [6.66, 9.88, 41.33], [4.1, 8.35, 40.89], [8.19, 11.45, 40.3], [6.15, 8.03, 40.21], [2.05, 8.03, 40.21], [4.1, 10.77, 40.12], [0.0, 1.57, 39.52], [2.55, 0.0, 39.12], [5.63, 0.04, 39.09], [2.55, 9.23, 38.44], [5.63, 9.26, 38.46], [8.2, 10.79, 38.03], [4.1, 1.54, 37.44], [6.15, 11.11, 37.35], [2.05, 11.11, 37.35], [8.19, 8.38, 37.26], [4.1, 11.42, 36.66], [1.55, 0.69, 36.26], [6.66, 0.66, 36.23], [1.55, 9.91, 35.58], [6.66, 9.88, 35.6], [4.1, 8.35, 35.17], [8.19, 11.45, 34.57], [6.15, 8.03, 34.48], [2.05, 8.03, 34.49], [4.1, 10.77, 34.4], [0.0, 1.57, 33.8], [2.55, 0.0, 33.4], [5.63, 0.04, 33.37], [2.55, 9.31, 32.77], [5.64, 9.32, 32.78], [8.2, 10.82, 32.24], [4.1, 1.57, 31.69], [6.14, 11.14, 31.62], [2.06, 11.13, 31.62], [0.0, 8.41, 31.55], [4.1, 11.37, 30.98], [1.91, 0.83, 30.67], [6.3, 0.83, 30.66], [1.67, 10.05, 29.69], [6.52, 10.06, 29.69], [4.1, 8.53, 29.32], [8.2, 11.33, 28.61], [6.13, 7.91, 28.94], [2.07, 7.92, 28.94], [4.1, 10.97, 28.77], [0.0, 1.28, 28.9], [2.26, 12.26, 27.5], [5.95, 12.26, 27.5]], "relaxed_positions_A": [[2.05, 0.0, 7.05], [0.0, 2.05, 8.46], [0.01, 0.0, 9.67], [2.05, 2.05, 9.67], [2.05, 0.0, 10.88], [0.0, 2.05, 12.23], [2.05, 0.0, 14.04], [0.0, 2.05, 15.37], [0.0, 0.0, 16.58], [2.05, 2.05, 16.58], [2.05, 0.0, 17.79], [0.0, 2.05, 19.12], [2.05, 0.0, 20.93], [0.0, 1.99, 22.41], [0.0, 0.03, 23.78], [2.05, 2.04, 23.64], [2.08, 12.28, 25.01], [8.2, 2.84, 26.42], [2.05, 4.1, 7.05], [0.0, 6.15, 8.46], [0.01, 4.1, 9.67], [2.05, 6.15, 9.67], [2.05, 4.1, 10.88], [0.0, 6.15, 12.23], [2.05, 4.1, 14.04], [0.0, 6.15, 15.37], [0.0, 4.1, 16.58], [2.05, 6.15, 16.58], [2.05, 4.1, 17.79], [0.0, 6.15, 19.12], [2.05, 4.1, 20.93], [0.0, 6.15, 22.11], [-0.0, 4.1, 23.4], [2.04, 6.16, 23.3], [2.05, 4.2, 24.59], [8.2, 6.25, 25.79], [2.05, 8.2, 7.05], [0.0, 10.25, 8.46], [0.01, 8.2, 9.67], [2.05, 10.25, 9.67], [2.05, 8.2, 10.88], [0.0, 10.25, 12.23], [2.05, 8.2, 14.04], [0.0, 10.25, 15.37], [0.0, 8.2, 16.58], [2.05, 10.25, 16.58], [2.05, 8.2, 17.79], [0.0, 10.25, 19.12], [2.05, 8.2, 20.93], [0.0, 10.35, 22.35], [0.0, 8.23, 23.35], [2.06, 10.29, 23.55], [2.05, 8.15, 24.52], [-0.0, 9.93, 26.1], [6.15, 0.0, 7.05], [4.1, 2.05, 8.46], [4.1, 0.0, 9.67], [6.15, 2.05, 9.67], [6.15, 0.0, 10.88], [4.1, 2.05, 12.23], [6.15, 0.0, 14.04], [4.1, 2.05, 15.37], [4.1, 0.0, 16.58], [6.15, 2.05, 16.58], [6.15, 0.0, 17.79], [4.1, 2.05, 19.12], [6.15, 0.0, 20.93], [4.1, 1.99, 22.39], [4.1, 0.01, 23.75], [6.15, 2.04, 23.64], [6.12, 12.28, 25.01], [4.1, 2.63, 26.32], [6.15, 4.1, 7.05], [4.1, 6.15, 8.46], [4.1, 4.1, 9.67], [6.15, 6.15, 9.67], [6.15, 4.1, 10.88], [4.1, 6.15, 12.23], [6.15, 4.1, 14.04], [4.1, 6.15, 15.37], [4.1, 4.1, 16.58], [6.15, 6.15, 16.58], [6.15, 4.1, 17.79], [4.1, 6.15, 19.12], [6.15, 4.1, 20.93], [4.1, 6.14, 22.12], [4.1, 4.09, 23.38], [6.16, 6.16, 23.3], [6.15, 4.2, 24.59], [4.1, 6.2, 25.74], [6.15, 8.2, 7.05], [4.1, 10.25, 8.46], [4.1, 8.2, 9.67], [6.15, 10.25, 9.67], [6.15, 8.2, 10.88], [4.1, 10.25, 12.23], [6.15, 8.2, 14.04], [4.1, 10.25, 15.37], [4.1, 8.2, 16.58], [6.15, 10.25, 16.58], [6.15, 8.2, 17.79], [4.1, 10.25, 19.12], [6.15, 8.2, 20.93], [4.1, 10.33, 22.32], [4.1, 8.22, 23.33], [6.14, 10.29, 23.55], [6.15, 8.15, 24.52], [4.1, 9.75, 26.12], [1.86, 4.05, 46.7], [6.34, 4.05, 46.7], [4.1, 2.28, 46.33], [8.2, 5.18, 45.98], [6.13, 2.08, 45.85], [2.06, 2.08, 45.85], [4.1, 4.73, 46.12], [8.2, 7.61, 45.6], [2.58, 6.19, 44.83], [5.62, 6.19, 44.83], [2.36, 2.92, 43.97], [5.84, 2.92, 43.97], [8.2, 4.6, 43.76], [4.09, 7.6, 43.18], [6.14, 4.93, 43.08], [2.06, 4.93, 43.08], [8.19, 2.19, 42.94], [4.1, 5.22, 42.37], [1.51, 6.75, 41.94], [6.69, 6.73, 41.92], [1.55, 3.72, 41.29], [6.66, 3.69, 41.31], [4.1, 2.16, 40.88], [8.19, 5.26, 40.28], [6.15, 1.84, 40.19], [2.05, 1.84, 40.19], [4.1, 4.57, 40.1], [0.0, 7.67, 39.51], [2.55, 6.11, 39.1], [5.63, 6.15, 39.08], [2.55, 3.03, 38.42], [5.64, 3.07, 38.45], [8.2, 4.6, 38.02], [4.11, 7.65, 37.42], [6.15, 4.92, 37.33], [2.05, 4.92, 37.33], [8.2, 2.18, 37.24], [4.1, 5.23, 36.65], [1.55, 6.8, 36.24], [6.66, 6.76, 36.21], [1.55, 3.72, 35.56], [6.66, 3.69, 35.59], [4.1, 2.16, 35.15], [8.19, 5.26, 34.56], [6.15, 1.84, 34.47], [2.05, 1.84, 34.47], [4.1, 4.57, 34.38], [0.0, 7.67, 33.78], [2.55, 6.11, 33.38], [5.63, 6.15, 33.35], [2.55, 3.11, 32.74], [5.65, 3.13, 32.75], [8.2, 4.66, 32.2], [4.1, 7.66, 31.76], [6.14, 4.92, 31.59], [2.06, 4.91, 31.6], [8.2, 2.18, 31.4], [4.1, 5.23, 30.91], [1.82, 7.0, 30.78], [6.38, 7.0, 30.77], [1.57, 3.67, 29.79], [6.63, 3.67, 29.79], [4.1, 2.12, 29.34], [8.2, 5.22, 28.64], [6.15, 1.75, 28.78], [2.06, 1.74, 28.79], [4.1, 4.73, 28.67], [8.2, 7.7, 28.77], [2.24, 5.94, 28.07], [5.96, 5.94, 28.07], [1.86, 10.2, 46.7], [6.34, 10.19, 46.7], [4.1, 8.43, 46.33], [8.2, 11.33, 45.98], [6.13, 8.22, 45.85], [2.06, 8.22, 45.85], [4.1, 10.88, 46.12], [8.2, 1.46, 45.6], [2.58, 0.04, 44.83], [5.62, 0.05, 44.83], [2.36, 9.07, 43.97], [5.84, 9.06, 43.97], [8.2, 10.74, 43.76], [4.09, 1.45, 43.18], [6.14, 11.08, 43.08], [2.06, 11.08, 43.08], [8.19, 8.34, 42.94], [4.1, 11.37, 42.37], [1.51, 0.6, 41.94], [6.69, 0.59, 41.92], [1.55, 9.87, 41.29], [6.66, 9.84, 41.31], [4.1, 8.3, 40.88], [8.19, 11.41, 40.28], [6.15, 7.99, 40.19], [2.05, 7.99, 40.19], [4.1, 10.72, 40.1], [0.0, 1.52, 39.51], [2.55, -0.04, 39.1], [5.63, -0.0, 39.08], [2.55, 9.18, 38.42], [5.64, 9.22, 38.45], [8.2, 10.74, 38.02], [4.11, 1.5, 37.42], [6.15, 11.07, 37.33], [2.05, 11.06, 37.33], [8.2, 8.33, 37.24], [4.1, 11.38, 36.65], [1.55, 0.65, 36.24], [6.66, 0.61, 36.21], [1.55, 9.87, 35.56], [6.66, 9.84, 35.59], [4.1, 8.3, 35.15], [8.19, 11.41, 34.56], [6.15, 7.99, 34.47], [2.05, 7.99, 34.47], [4.1, 10.72, 34.38], [0.0, 1.52, 33.78], [2.55, -0.04, 33.38], [5.63, -0.0, 33.35], [2.53, 9.25, 32.74], [5.67, 9.26, 32.75], [8.2, 10.79, 32.17], [4.1, 1.53, 31.69], [6.14, 11.09, 31.61], [2.06, 11.08, 31.62], [0.0, 8.34, 31.54], [4.1, 11.32, 30.99], [1.89, 0.75, 30.63], [6.31, 0.75, 30.63], [1.72, 10.03, 29.67], [6.47, 10.03, 29.66], [4.1, 8.46, 29.3], [8.2, 11.32, 28.66], [6.13, 7.88, 28.92], [2.07, 7.88, 28.92], [4.1, 10.94, 28.79], [0.0, 1.3, 28.9], [2.22, 12.27, 27.45], [5.98, 12.27, 27.45]], "largest_force_eV_per_A": 0.029}, "run_times": ["structure search with the learned potential PET-MAD and D3 (248 atoms): 507 s on 16 vCPUs (AMD EPYC).", "r²SCAN+rVV10 potentials and edges of a bulk crystal in our DFT code (6 atoms): 6 s on 16 vCPUs (AMD EPYC).", "HSE06 band edges of a bulk crystal in our DFT code (6 atoms): 8 s on 16 vCPUs (AMD EPYC).", "r²SCAN+rVV10 potentials and edges of a bulk crystal in our DFT code (20 atoms): 13 s on 16 vCPUs (AMD EPYC).", "HSE06 band edges of a bulk crystal in our DFT code (20 atoms): 108 s on 60 vCPUs (AMD EPYC).", "r²SCAN+rVV10 relaxation of a slab in our DFT code, 3 runs (140 to 248 atoms): 933 to 5,186 s each on 16 vCPUs (AMD EPYC, Intel Xeon).", "r²SCAN+rVV10 single point of a slab in our DFT code (248 atoms): 1,565 s on 60 vCPUs (Intel Xeon).", "r²SCAN+rVV10 relaxation of a slab in our DFT code (108 atoms): 191 s on 16 vCPUs (Intel Xeon).", "r²SCAN+rVV10 single point of a slab in our DFT code (108 atoms): 131 s on 16 vCPUs (AMD EPYC).", "r²SCAN+rVV10 single point of a slab in our DFT code (140 atoms): 558 s on 16 vCPUs (Intel Xeon)."]}